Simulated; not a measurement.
{"formula": "Ra2CeIrO6", "space_group": "Fm-3m", "property": "Bader charges", "method": {"name": "r²SCAN, with Bader's analysis of the density", "program": "our DFT code", "known_error": "In our tests on over 100 crystals, our DFT code's and VASP's mean charges of an element differed by 0.01 e in the median, and by about 0.3 e at most, in perchlorates, where our DFT code's match a calculation with all the electrons."}, "notes": ["A Bader charge is not an oxidation state: in a salt it's usually smaller, and in an alloy it also counts how the atoms share the space.", "Our own script averages the atoms' charges, and gives any maximum of the density on a bond between two like atoms of a non-metal or metalloid to those atoms.", "Electrons between the atoms, as in an electride, count as an atom's unless the density has a maximum there.", "The values leave out spin–orbit coupling.", "The remaining notes are on the crystal's structure and ground state.", "Nearly all the compounds of Ra from which the hull is built are copies of like elements' compounds, so a missing competing phase is likelier than usual.", "r²SCAN leaves the 4f electron of trivalent Ce at the Fermi level, which can make an insulator a metal. A partly filled 4f shell has several states in r²SCAN, and a calculation can end in one that is up to 0.1 eV per atom above the lowest.", "Without a U, r²SCAN can turn an insulating oxide or halide with moments into a metal.", "The magnetic orders were compared without spin–orbit coupling, which is strong on Ir, and can change which is lowest.", "r²SCAN can give a metal moments that are too large, or that the real one lacks, and can choose the wrong order."], "caution": "The crystal's structure or ground state is in some doubt; see the notes after the results.", "structure": {"cell": {"a": 8.514}, "sites": [["Ra", "8c", 0.25, 0.25, 0.25], ["Ce", "4a", 0, 0, 0], ["Ir", "4b", 0.5, 0.5, 0.5], ["O", "24e", 0.2635, 0, 0]], "relaxed_in": "r²SCAN", "starting_structure": "a guess, made by putting other elements into another crystal's structure, with its cell estimated from like compounds, by learned potentials and a fit to DFT's volumes"}, "values": {"mean_charges_e": {"Ra": 1.62, "Ce": 2.23, "Ir": 1.79, "O": -1.21}, "mean_basin_volumes_Å3": {"Ra": 25.1, "Ce": 15.1, "Ir": 12.0, "O": 12.8}}, "ground_state": {"method": "r²SCAN", "program": "our DFT code", "energy_above_hull_meV_per_atom": 0, "magnetic_order": "ferromagnetic"}, "notes_on_the_results": {"notes": ["The remaining notes are on the crystal's structure and ground state.", "The Ir ions lie on a symmetry axis and, by a rough count from the net moment, may have their d level partly filled. Uniform strains that split it led to no clearly lower state, but no run started from a Jahn–Teller distortion that alternates from ion to ion. So r²SCAN could have missed a gap that needs such a distortion, or an order of the orbitals or charges.", "Spin–orbit coupling takes the ground state's largest spin moment from 0.48 to 0.23 μB."]}, "run_times": {"this_property": ["Our DFT code, r²SCAN single point with Bader charges (10 atoms, 8×8×8 k-mesh, spin-polarised): 73 s on 4 vCPUs (Intel Xeon)."]}}